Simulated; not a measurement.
{"reaction": "MnCp2 + HCOOH → Mn(HCOO)Cp + CpH", "what": "Protolysis in the gas: the HCOO of HCOOH takes the place of Cp on Mn, and that leaves with its H.", "abbreviations": {"CpH": "cyclopentadiene, C5H6", "Cp": "cyclopentadienyl, C5H5", "HCOO": "formate"}, "about": "One reaction of two uncharged molecules in the gas. The first is a precursor for atomic layer or chemical vapour deposition, a fragment of one or the product of its earlier exchanges, and the other a co-reactant, etchant, by-product or radical that it may meet. Such reactions run where doses overlap, and are only analogues of those on a surface. The reaction was listed by rule, so the same pair may react faster in another way, and its molecules may never have been made. Each is taken as a monomer, though some, such as BH3 and many of Al's, dimerise. Formulas show which atoms are joined, and no multiple bonds.", "method": {"program": "PySCF 2.15.1, in Gaussian basis sets with density fitting. Elements beyond Kr have scalar-relativistic core potentials, and lighter ones no relativity.", "search": "The learned potential OrbMol-v2 searched each molecule's shapes, conformers and spins. It sought the path from random guesses with the bonds half made, and by drawing the free molecules together, and followed each saddle down on both sides. Isomers of one complex are taken to interconvert freely.", "structures": "The lowest few forms of each molecule and the lowest path's saddles were relaxed in ωB97X-D3(BJ), in def2-TZVP with def2-SVP on C and H. So were that path's intermediates, and the reactants' complex and the deepest one where the potential binds them by over 34 kJ/mol, in one whole spin. That functional also gave the harmonic vibrations (by finite differences), the dipoles, the Mayer bond orders and the Hirshfeld charges, whose free atoms are spherical, spin-restricted Hartree–Fock ones.", "energies": "Single points on those structures in def2-TZVPD, with no counterpoise correction. ωB97M-V is the main method, and each molecule has the spin that is lowest in it. Open shells are unrestricted, and so is a singlet saddle, pair's complex or molecule with a partly filled d shell, where ωB97X-D3(BJ) finds that lower. Those states were tested for stability only in that functional, from which the others start. The d⁰ molecules of Cr, Ru and Os were tested too, unless a doubt says otherwise, but are taken as open shells only where all four functionals prefer that by 8 kJ/mol or more, since exact exchange favours it. Other singlet molecules are restricted and untested. r²SCAN has no exact exchange, and usually puts barriers too low. Spin–orbit coupling is left out, but for the levels of free O, OH and halogen atoms, which are from separate first-order PBE0 runs in our DFT code.", "thermal_terms": "Ideal gases at 1 bar, of rigid rotors with unscaled harmonic vibrations, each in one conformer. The entropy of modes under about 100 cm⁻¹ is damped by Grimme's formula. All the methods share these terms.", "rates": "Transition-state theory from the free reactants over each saddle, with Eckart's tunnelling. That is in series with their meeting, as hard spheres 5 Å across, and with the products' parting, by detailed balance with such a meeting (or for a single product, with its falling apart at kT/h). They're forward rates, in the limit of high pressure, with any complex in a steady state. An error of 10 kJ/mol changes one eightfold at 300 °C. The shared entropies' error can be tenfold too, and isn't in the spread."}, "known_errors": ["Against measurements on small molecules, ωB97M-V missed three of our five marks. Its reaction enthalpies are off by 7 kJ/mol on average (8%) in 27 cases with no transition metal, which passed, and by 20 (24%) in 14 with one, which missed. Its 16 rates of abstraction are off threefold on average, which passed. Its 12 other rates are off twentyfold, and their changes between like cases by 106%, which missed. The worst are its only two of transition metals: Ti(NMe2)4 with NH3 is ten million times too slow, for no known reason, and Fe(CO)4 with H2, which changes spin, 20,000 times too fast. Its 20 activation energies are off by 7 kJ/mol (42%), which missed. In that order CCSD(T), which lacks that Ti case, is off by 6%, 16%, elevenfold, eightfold and 21%. Four more cases have no calculated rate. Nearly all the rates are of silanes and germanes, and none is of Mo, W, Ru, Rh or Ir, nor of an exchange between centres, a silylation, an addition to an oxo or a transfer of O.", "In 47 random cases with a rate, most of them small, a separate search from other random starts gave one over ten times higher in 1 (2%), by 300,000 times, and over ten times lower in 2.", "DFT refines only the potential's lowest saddle for a stage, unless that fails. "], "molecules": {"MnCp2": {"spin": "sextet", "other_spins_over_it_kJ_mol": {"doublet": {"ωB97M-V": 12.3, "PW6B95-D3(BJ)": 16.5, "PBE0-D3(BJ)": 40.4, "r²SCAN-D4": -11.2}}, "reacting_bonds": ["Mn–C 2.39 Å, order 0.28; summed over that group's 5 donor atoms, 1.41"], "charges_e": ["Mn +0.37"], "dipole_D": 0.06, "symmetry_number": 10}, "HCOOH": {"spin": "singlet", "reacting_bonds": ["H–O 0.97 Å, order 0.95"], "dipole_D": 1.52, "symmetry_number": 1}, "Mn(HCOO)Cp": {"spin": "sextet", "reacting_bonds": ["Mn–O 2.14 Å, order 0.44; summed over that group's 2 donor atoms, 0.89"], "charges_e": ["Mn +0.47"], "dipole_D": 0.43, "symmetry_number": 1}, "CpH": {"spin": "singlet", "reacting_bonds": ["H–C 1.11 Å, order 0.92"], "dipole_D": 0.49, "symmetry_number": 2}}, "reaction_enthalpy_at_298_K_kJ_mol": {"ωB97M-V": -32.1, "PW6B95-D3(BJ)": -28.4, "PBE0-D3(BJ)": -30.1, "r²SCAN-D4": -33.2, "range": "4.8 kJ/mol, 16% of their mean size", "signs": "agree"}, "of_which_zero_point_kJ_mol": -0.8, "ωB97M-V_reaction_free_energy_at_1_bar_kJ_mol": {"100 °C": -39.9, "200 °C": -42.1, "300 °C": -44.4, "400 °C": -46.7}, "paths": [{"whole_spin": "sextet", "tries": 176, "path": "The lowest found. A lower one may exist.", "stages": [{"saddle_between": "the reactants' complex and the products' complex, by descents on the potential, whose saddle is like this one", "imaginary_mode_cm-1": "1294i", "enthalpy_over_the_free_reactants_at_298_K_kJ_mol": {"ωB97M-V": -2.9, "PW6B95-D3(BJ)": -1.0, "PBE0-D3(BJ)": -19.6, "r²SCAN-D4": -32.6, "range": "31.6 kJ/mol, 225% of their mean size", "signs": "too near zero to tell"}, "of_which_zero_point_kJ_mol": -10.6, "entropy_at_298_K_J_mol_K": -163.8, "parting": ["Mn–C 2.41 Å, order 0.26; summed over that group's 5 donor atoms, 0.73", "H–O 1.26 Å, order 0.43"], "forming": ["Mn–O 2.05 Å, order 0.38", "H–C 1.37 Å, order 0.47"], "charge_on_the_first_reactants_atoms_e": 0.1, "spin_on_them": 4.91, "structure_Å": "Mn 0.00 0.00 0.00; C -1.84 0.07 -2.33; H -2.89 -0.24 -2.26; C -1.38 1.41 -2.61; H -1.95 2.11 -3.23; C 0.06 1.33 -2.66; H 0.73 2.17 -2.88; C 0.46 0.04 -2.36; H 1.49 -0.34 -2.35; C -0.74 -0.76 -2.16; H -0.77 -1.84 -1.97; C 0.22 -2.16 1.07; H -0.54 -2.93 0.95; C 1.38 -2.00 0.27; H 1.66 -2.61 -0.59; C 2.11 -0.89 0.78; H 3.06 -0.51 0.39; C 1.41 -0.38 1.91; H 1.71 0.47 2.53; C 0.24 -1.16 2.09; H -0.51 -1.02 2.87; O -0.92 1.63 0.84; C -1.63 2.62 0.55; H -1.93 3.29 1.39; O -2.05 2.94 -0.59; H -1.68 2.15 -1.49"}], "lowest_complexes_found": [{"what": "the products' complex", "enthalpy_over_the_free_reactants_at_298_K_kJ_mol": {"ωB97M-V": -75.5, "PW6B95-D3(BJ)": -67.7, "PBE0-D3(BJ)": -69.4, "r²SCAN-D4": -76.4, "range": "8.7 kJ/mol, 12% of their mean size", "signs": "agree"}, "entropy_at_298_K_J_mol_K": -148.4, "parting": ["Mn–C 2.67 Å, order 0.15; summed over that group's 5 donor atoms, 0.30", "H–O 2.58 Å, order 0.00"], "forming": ["Mn–O 2.17 Å, order 0.42; summed over that group's 2 donor atoms, 0.84", "H–C 1.10 Å, order 0.90"], "charge_on_the_first_reactants_atoms_e": 0.29, "spin_on_them": 4.86}]}], "rates": {"°C": [100, 200, 300, 400], "log10_rate_constant_cm3_per_molecule_and_s": {"ωB97M-V": [-14.6, -14.6, -14.5, -14.5], "PW6B95-D3(BJ)": [-14.9, -14.8, -14.7, -14.6], "PBE0-D3(BJ)": [-12.3, -12.8, -13.0, -13.2], "r²SCAN-D4": [-10.5, -11.3, -11.8, -12.2], "range": [4.4, 3.5, 2.9, 2.4]}, "ωB97M-V_log10_chance_per_collision": [-5.2, -5.2, -5.2, -5.1], "ωB97M-V_limited_at_300_°C_by": "a saddle", "ωB97M-V_tunnelling_factor_at_the_highest_saddle": [1.0, 1.0, 1.0, 1.0]}, "doubts": ["Some of these results are doubtful; see the notes after them."], "notes_on_the_results": {"doubts": ["MnCp2 is lower as a doublet in r²SCAN-D4 (11 kJ/mol), but every method's values are for the sextet."]}, "run_times": ["search over shapes, conformers and spins, with the learned potential OrbMol-v2, 4 runs (5 to 21 atoms): 20 to 201 s each on 4 vCPUs (AMD EPYC, Intel Xeon).", "ωB97X-D3(BJ) relaxations and vibrations, and single points in four functionals, in PySCF, 2 runs (15 to 21 atoms): 2,331 to 6,559 s each on 8 vCPUs (AMD EPYC).", "ωB97X-D3(BJ) relaxations and vibrations, and single points in four functionals, in PySCF, 2 runs (5 to 11 atoms): 63 to 154 s each on 4 vCPUs (AMD EPYC).", "search for a reaction's path, with the learned potential OrbMol-v2, 2 runs (26 atoms): 1,105 to 1,418 s each on 16 vCPUs (AMD EPYC).", "ωB97X-D3(BJ) saddle search and vibrations, and single points in four functionals, in PySCF (26 atoms): 3,700 s on 16 vCPUs (AMD EPYC).", "ωB97X-D3(BJ) relaxation of a complex, its vibrations, and single points in four functionals, in PySCF (26 atoms): 4,086 s on 16 vCPUs (AMD EPYC)."]}